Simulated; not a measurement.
{"material": "Fm-3m Cs₂TeCl₆(100) on P4/nmm WO₃(001)", "family": "junctions of semiconductors and insulators", "design": {"substrate": "WO3", "film": "Cs2TeCl6", "fit": 1}, "method": "One abrupt interface between two stoichiometric slabs in vacuum, at 0 K, with the film strained to the substrate. Indices are on the axes of each space group's standard setting. Each crystal was relaxed beforehand in r²SCAN+rVV10 in VASP. The learned potential PET-MAD ranked its faces and endings, and with D3 chose the arrangement, and but for magnetic metals and some other magnets set the film's thinning and inner displacements and each slab's far face, which DFT holds as they are. r²SCAN+rVV10 in our DFT code (PAW, 480 eV, dipole correction) relaxed up to 6 Å on each side of the interface, and the same atoms of each slab alone, for up to three pairs of endings. The values are those of the pair with the highest work of separation less the cost of its two cuts, which is the potential's less what the bare slabs gain in DFT. Band edges are those of the unstrained bulk crystals in HSE06, plus any spin–orbit shift from r²SCAN in VASP, lined up by the atoms' potentials in each slab's middle, and followed to the interface along any field there.", "check_against_measurements": {"summary": "The valence offsets were compared with published measurements on 103 pairs, whatever face was measured, and the conduction offsets on 40, many of them derived from measured gaps. They were 0.91 and 0.93 eV off (root mean square). Half of the valence offsets were within 0.38 eV, but 19 missed by over 1 eV, and the worst by 3.9 eV. Sorted afterwards, those with a face that is said to be made neutral by a partly filled plane, or with a warning of a field, did no better than predicting no change, and those with a gap of over 6 eV were about 1.2 eV off. The work and the dipole are unchecked. About a fifth of the library was added after this comparison: most of its magnets, ordered alloys and semimetals, every crystal of over 24 atoms, and those with Pr, Nd or a noble gas.", "properties": {"valence offset": {"bar": "missed, with a mean error in a change of 0.92 eV, against a bar of 0.35 and 1.76 for predicting no change", "least_change_taken_as_resolved": "0.95 eV"}, "conduction offset": {"bar": "missed, with a mean error in a change of 0.70 eV, against a bar of 0.35 and 1.42 for predicting no change", "least_change_taken_as_resolved": "0.95 eV"}}}, "known_limit": "Our DFT code often warns that a k-mesh, which is shifted off Γ, lacks the crystal's symmetry. For 107 bulk crystals with that warning, the HSE06 gaps were within 0.1 eV of VASP's. Its effect on the slabs is untested.", "warnings": ["Nothing tests how far the two crystals would react in time, or whether this interface could be grown. Other faces, endings or oxygen contents can give very different values."], "caution": "Some of these results are doubtful; see the notes after them.", "substrate": {"formula": "WO3", "space_group": "P4/nmm", "lattice_lengths_A": [5.302, 5.302, 3.92], "face": "(001)", "cells_in_the_ending": 1, "outer_planes_before_relaxing": "O, WO₄ at 2.0 Å, W at 2.3 Å (the cut goes through a plane of O₂, and leaves it partly filled, with O)", "on_the_relaxed_bare_face": "each element's outermost atom lies at a depth of 0.0 Å for O and 1.7 Å for W", "hse06_gap_eV": 1.66, "r2scan_rvv10_gap_without_spin_orbit_coupling_eV": 0.94, "spin_orbit_coupling_included": true, "bare_ionisation_energy_eV": 8.52, "bare_electron_affinity_eV": 6.85}, "film": {"formula": "Cs2TeCl6", "space_group": "Fm-3m", "lattice_lengths_A": [10.383, 10.383, 10.383], "face": "(100)", "cells_in_the_ending": 1, "outer_planes_before_relaxing": "CsCl, TeCl₄ at 2.6 Å (the cut goes through a plane of Cs₂Cl₂, and leaves it partly filled, with CsCl)", "on_the_relaxed_bare_face": "each element's outermost atom lies at a depth of 0.0 Å for Cl, 0.4 Å for Cs and 2.6 Å for Te", "note": "The lattice lengths are the unstrained crystal's, and the bare levels the strained film's.", "hse06_gap_eV": 3.19, "r2scan_rvv10_gap_without_spin_orbit_coupling_eV": 2.78, "spin_orbit_coupling_included": true, "bare_ionisation_energy_eV": 5.69, "bare_electron_affinity_eV": 2.5}, "fit": "1 cell of Cs₂TeCl₆(100) on 2 of WO₃(001), with [01-1] along [110], in 56.2 Å² and 132 atoms; the film is strained by +2.1% and +2.1% in the plane and −1.9% along its normal", "values": {"valence_offset_eV": 1.54, "conduction_offset_eV": 3.07, "work_of_separation_J_per_m2": 0.16, "shortest_distance_across_A": 3.1, "interface_dipole_eV": -1.29, "alignment": "staggered (type II), with the lower conduction edge in WO₃ and the higher valence edge in Cs₂TeCl₆"}, "standard_errors": {"valence_offset_eV": 0.2, "conduction_offset_eV": 0.2, "interface_dipole_eV": 0.2}, "definitions": {"valence_offset_eV": "The film's valence edge less the substrate's.", "conduction_offset_eV": "The film's conduction edge less the substrate's.", "work_of_separation_J_per_m2": "The energy to part the interface into two relaxed slabs, with the film still strained.", "shortest_distance_across_A": "The shortest distance between an atom of the substrate and one of the film.", "interface_dipole_eV": "How far joining raises the film's levels against the substrate's, from where a common vacuum level puts them.", "standard_errors": "Rough allowances for tied endings, a field in a slab, charge in r²SCAN's bands or a semimetal's gap on the k-mesh. They aren't statistical, and leave out the method's own error."}, "search": ["the learned potential PET-MAD, with D3's dispersion, relaxed 32 placings, and has a work of separation of 0.21 J/m² for this one", "WO₃ ends, before relaxing and in one cell of its face, in O, WO₄ at 2.0 Å, W at 2.3 Å (the cut goes through a plane of O₂, and leaves it partly filled, with O)", "Cs₂TeCl₆ ends, before relaxing and in one cell of its face, in CsCl, TeCl₄ at 2.6 Å (the cut goes through a plane of Cs₂Cl₂, and leaves it partly filled, with CsCl)"], "other_endings": [], "bonding": "shortest distance across 3.10 Å (Cl–O, the film's atom first); contacts within 1.17 times their covalent radii and 0.7 Å of both atoms' shortest: Cs–O 3.6 per nm² at 3.16–3.17 Å", "structure": {"cell_A": [[5.302, 5.302, 0.0], [-5.302, 5.302, 0.0], [0.0, 0.0, 60.48]], "symbols": "O W O O O O W O O W O O O O W O O W O O O O W O O W O O O O W O O W O O O O W O O W O O O O W O O W O O O O W O O W O O O O W O O W O O O O W O O W O O O O W O O W O O O O W O O W O O O O W O Cs Cl Te Cl Cl Cl Cl Cl Cs Cs Cl Te Cl Cl Cl Cl Cl Cs Cs Cl Te Cl Cl Cl Cl Cl Cs Cs Cl Te Cl Cl Cl Cl Cl Cs", "substrate_atoms": 96, "positions_from_the_learned_potential_A": [[-0.0, 2.65, 7.33], [0.01, 2.65, 9.02], [-1.35, 6.6, 9.3], [-3.95, 6.6, 9.29], [1.35, 4.01, 9.28], [3.94, 4.0, 9.28], [-2.65, 5.3, 9.71], [-0.0, 2.66, 11.34], [-2.65, 5.3, 11.43], [0.0, 2.65, 13.1], [-1.33, 6.63, 13.35], [1.33, 1.33, 13.35], [1.33, 3.98, 13.35], [3.98, 3.98, 13.35], [-2.65, 5.3, 13.61], [0.0, 2.65, 15.26], [-2.65, 5.3, 15.36], [0.0, 2.65, 17.02], [-1.33, 6.63, 17.27], [1.33, 1.33, 17.27], [1.33, 3.98, 17.27], [3.98, 3.98, 17.27], [-2.65, 5.3, 17.53], [0.0, 2.65, 19.18], [-2.65, 5.3, 19.28], [0.0, 2.65, 20.94], [-1.33, 6.63, 21.19], [1.33, 1.33, 21.19], [1.33, 3.98, 21.19], [3.98, 3.98, 21.19], [-2.65, 5.3, 21.45], [0.0, 2.65, 23.1], [-2.65, 5.3, 23.2], [0.0, 2.65, 24.86], [-1.33, 6.63, 25.11], [1.33, 1.33, 25.11], [1.33, 3.98, 25.11], [3.98, 3.98, 25.11], [-2.65, 5.3, 25.43], [-0.02, 2.75, 27.12], [-2.64, 5.3, 27.19], [-0.01, 2.74, 28.84], [-1.3, 6.61, 29.28], [1.3, 1.39, 29.22], [1.29, 4.0, 29.28], [-1.31, 9.22, 29.22], [-2.74, 5.33, 29.51], [-2.8, 5.3, 31.2], [-0.0, 7.95, 7.33], [0.01, 7.96, 9.02], [3.95, 6.6, 9.3], [1.35, 6.6, 9.29], [-3.96, 4.01, 9.28], [-1.36, 4.0, 9.28], [2.66, 5.3, 9.71], [-0.0, 7.96, 11.34], [2.65, 5.3, 11.43], [0.0, 7.95, 13.1], [-1.33, 1.33, 13.35], [1.33, 6.63, 13.35], [1.33, 9.28, 13.35], [-1.33, 3.98, 13.35], [2.65, 5.3, 13.61], [0.0, 7.95, 15.26], [2.65, 5.3, 15.36], [0.0, 7.95, 17.02], [-1.33, 1.33, 17.27], [1.33, 6.63, 17.27], [1.33, 9.28, 17.27], [-1.33, 3.98, 17.27], [2.65, 5.3, 17.53], [0.0, 7.95, 19.18], [2.65, 5.3, 19.28], [0.0, 7.95, 20.94], [-1.33, 1.33, 21.19], [1.33, 6.63, 21.19], [1.33, 9.28, 21.19], [-1.33, 3.98, 21.19], [2.65, 5.3, 21.45], [0.0, 7.95, 23.1], [2.65, 5.3, 23.2], [0.0, 7.95, 24.86], [-1.33, 1.33, 25.11], [1.33, 6.63, 25.11], [1.33, 9.28, 25.11], [-1.33, 3.98, 25.11], [2.65, 5.3, 25.43], [0.01, 7.86, 27.12], [2.65, 5.31, 27.18], [0.01, 7.87, 28.84], [-1.26, 1.35, 29.22], [1.34, 6.67, 29.31], [1.26, 9.26, 29.22], [-1.35, 3.94, 29.31], [2.74, 5.29, 29.51], [2.8, 5.31, 31.21], [2.66, 2.69, 52.76], [-0.0, 0.04, 53.15], [0.0, 0.04, 50.56], [0.04, 2.59, 50.51], [-0.03, 8.08, 50.51], [2.74, 5.32, 50.51], [-2.74, 5.35, 50.51], [0.01, 0.04, 48.02], [-2.65, 2.69, 48.01], [2.66, 2.69, 47.92], [0.0, 5.34, 47.96], [0.01, 5.34, 45.4], [0.05, 7.9, 45.4], [-0.04, 2.78, 45.4], [-2.55, 5.38, 45.4], [2.57, 5.3, 45.4], [0.01, 5.34, 42.85], [2.66, 2.69, 42.85], [-2.65, 2.69, 42.85], [0.01, 0.04, 42.85], [0.01, 0.04, 40.3], [0.05, 2.6, 40.3], [-0.04, 8.08, 40.31], [2.75, 5.38, 40.3], [-2.74, 5.3, 40.3], [0.0, 0.03, 37.78], [-2.65, 2.68, 37.71], [2.66, 2.69, 37.61], [0.01, 5.34, 37.74], [0.0, 5.33, 35.15], [0.03, 7.89, 35.19], [-0.01, 2.77, 35.19], [-2.55, 5.31, 35.23], [2.56, 5.36, 35.23], [-0.0, 5.34, 32.65], [-2.64, 2.67, 32.85]], "relaxed_positions_A": [[-0.0, 2.65, 7.33], [0.01, 2.65, 9.02], [-1.35, 6.6, 9.3], [-3.95, 6.6, 9.29], [1.35, 4.01, 9.28], [3.94, 4.0, 9.28], [-2.65, 5.3, 9.71], [-0.0, 2.66, 11.34], [-2.65, 5.3, 11.43], [0.0, 2.65, 13.1], [-1.33, 6.63, 13.35], [1.33, 1.33, 13.35], [1.33, 3.98, 13.35], [3.98, 3.98, 13.35], [-2.65, 5.3, 13.61], [0.0, 2.65, 15.26], [-2.65, 5.3, 15.36], [0.0, 2.65, 17.02], [-1.33, 6.63, 17.27], [1.33, 1.33, 17.27], [1.33, 3.98, 17.27], [3.98, 3.98, 17.27], [-2.65, 5.3, 17.53], [0.0, 2.65, 19.18], [-2.65, 5.3, 19.28], [0.0, 2.65, 20.94], [-1.33, 6.63, 21.19], [1.33, 1.33, 21.19], [1.33, 3.98, 21.19], [3.98, 3.98, 21.19], [-2.65, 5.3, 21.45], [0.0, 2.65, 23.1], [-2.65, 5.3, 23.2], [0.0, 2.65, 24.86], [-1.33, 6.63, 25.11], [1.33, 1.33, 25.11], [1.33, 3.98, 25.11], [3.98, 3.98, 25.11], [-2.65, 5.3, 25.4], [-0.01, 2.71, 27.05], [-2.65, 5.3, 27.14], [-0.02, 2.69, 28.77], [-1.29, 6.63, 29.21], [1.31, 1.39, 29.14], [1.29, 3.98, 29.22], [-1.31, 9.22, 29.15], [-2.69, 5.33, 29.46], [-2.79, 5.3, 31.15], [-0.0, 7.95, 7.33], [0.01, 7.96, 9.02], [3.95, 6.6, 9.3], [1.35, 6.6, 9.29], [-3.96, 4.01, 9.28], [-1.36, 4.0, 9.28], [2.66, 5.3, 9.71], [-0.0, 7.96, 11.34], [2.65, 5.3, 11.43], [0.0, 7.95, 13.1], [-1.33, 1.33, 13.35], [1.33, 6.63, 13.35], [1.33, 9.28, 13.35], [-1.33, 3.98, 13.35], [2.65, 5.3, 13.61], [0.0, 7.95, 15.26], [2.65, 5.3, 15.36], [0.0, 7.95, 17.02], [-1.33, 1.33, 17.27], [1.33, 6.63, 17.27], [1.33, 9.28, 17.27], [-1.33, 3.98, 17.27], [2.65, 5.3, 17.53], [0.0, 7.95, 19.18], [2.65, 5.3, 19.28], [0.0, 7.95, 20.94], [-1.33, 1.33, 21.19], [1.33, 6.63, 21.19], [1.33, 9.28, 21.19], [-1.33, 3.98, 21.19], [2.65, 5.3, 21.45], [0.0, 7.95, 23.1], [2.65, 5.3, 23.2], [0.0, 7.95, 24.86], [-1.33, 1.33, 25.11], [1.33, 6.63, 25.11], [1.33, 9.28, 25.11], [-1.33, 3.98, 25.11], [2.65, 5.3, 25.4], [0.01, 7.89, 27.05], [2.65, 5.3, 27.14], [0.02, 7.92, 28.77], [-1.28, 1.34, 29.15], [1.34, 6.66, 29.22], [1.28, 9.26, 29.15], [-1.34, 3.94, 29.22], [2.69, 5.28, 29.46], [2.79, 5.31, 31.15], [2.65, 2.68, 52.66], [-0.01, 0.03, 53.04], [0.0, 0.03, 50.46], [0.04, 2.59, 50.4], [-0.03, 8.07, 50.4], [2.74, 5.31, 50.41], [-2.74, 5.35, 50.41], [0.0, 0.03, 47.92], [-2.65, 2.69, 47.9], [2.65, 2.68, 47.81], [-0.0, 5.33, 47.86], [0.0, 5.33, 45.29], [0.04, 7.89, 45.29], [-0.04, 2.77, 45.3], [-2.56, 5.37, 45.29], [2.56, 5.29, 45.29], [0.0, 5.33, 42.75], [2.65, 2.68, 42.75], [-2.65, 2.68, 42.75], [0.0, 0.03, 42.74], [0.0, 0.03, 40.2], [0.04, 2.59, 40.2], [-0.04, 8.07, 40.2], [2.75, 5.37, 40.2], [-2.74, 5.29, 40.2], [0.0, 0.03, 37.66], [-2.65, 2.68, 37.67], [2.65, 2.68, 37.59], [0.0, 5.33, 37.61], [0.0, 5.33, 35.08], [0.02, 7.89, 35.13], [-0.01, 2.77, 35.13], [-2.55, 5.31, 35.15], [2.56, 5.34, 35.15], [0.0, 5.33, 32.5], [-2.64, 2.66, 32.88]], "largest_force_eV_per_A": 0.058}, "notes_on_the_results": {"warnings": ["The slab of WO₃ carries a field, by which its levels are put 0.12 eV lower at the interface than in its middle. The values are less sure for that.", "WO₃'s bare levels, and so the dipole, are those of its partly filled plane, and may be far from a real surface's. So may the line-up, where the crystals hardly bond.", "Cs₂TeCl₆'s bare levels, and so the dipole, are those of its partly filled plane, and may be far from a real surface's. So may the line-up, where the crystals hardly bond.", "In r²SCAN's narrower gaps the two crystals' bands overlap, so charge that passes between them may make the offsets too small."]}, "run_times": ["structure search with the learned potential PET-MAD and D3 (132 atoms): 549 s on 16 vCPUs (AMD EPYC).", "r²SCAN+rVV10 potentials and edges of a bulk crystal in our DFT code, 2 runs (8 to 9 atoms): 7 to 8 s each on 16 vCPUs (AMD EPYC, Intel Xeon).", "HSE06 band edges of a bulk crystal in our DFT code, 2 runs (8 to 9 atoms): 5 to 10 s each on 16 vCPUs (AMD EPYC).", "r²SCAN+rVV10 relaxation of a slab in our DFT code, 3 runs (36 to 132 atoms): 42 to 387 s each on 16 vCPUs (Intel Xeon).", "r²SCAN+rVV10 single point of a slab in our DFT code, 3 runs (36 to 132 atoms): 106 to 245 s each on 16 vCPUs (Intel Xeon)."]}